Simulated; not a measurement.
{"material": "C2/c Ta₂O₅(100) on Fm-3m PbTe(111)", "family": "junctions of semiconductors and insulators", "design": {"substrate": "PbTe", "film": "Ta2O5", "fit": 1}, "method": "One abrupt interface between two stoichiometric slabs in vacuum, at 0 K, with the film strained to the substrate. Indices are on the axes of each space group's standard setting. Each crystal was relaxed beforehand in r²SCAN+rVV10 in VASP. The learned potential PET-MAD ranked its faces and endings, and with D3 chose the arrangement, and but for magnetic metals and some other magnets set the film's thinning and inner displacements and each slab's far face, which DFT holds as they are. r²SCAN+rVV10 in our DFT code (PAW, 480 eV, dipole correction) relaxed up to 6 Å on each side of the interface, and the same atoms of each slab alone, for up to three pairs of endings. The values are those of the pair with the highest work of separation less the cost of its two cuts, which is the potential's less what the bare slabs gain in DFT. Band edges are those of the unstrained bulk crystals in HSE06, plus any spin–orbit shift, lined up by the atoms' potentials in each slab's middle, and followed to the interface along any field there. The spin–orbit shifts of PbTe are HSE06's own, on that build. They're how far the whole zone's edges move, against the mean potential, when the coupling is turned on. The spin–orbit shifts of Ta₂O₅ are from r²SCAN in VASP.", "check_against_measurements": {"summary": "The valence offsets were compared with published measurements on 103 pairs, whatever face was measured, and the conduction offsets on 40, many of them derived from measured gaps. They were 0.91 and 0.93 eV off (root mean square). Half of the valence offsets were within 0.38 eV, but 19 missed by over 1 eV, and the worst by 3.9 eV. Sorted afterwards, those with a face that is said to be made neutral by a partly filled plane, or with a warning of a field, did no better than predicting no change, and those with a gap of over 6 eV were about 1.2 eV off. The work and the dipole are unchecked. About a fifth of the library was added after this comparison: most of its magnets, ordered alloys and semimetals, every crystal of over 24 atoms, and those with Pr, Nd or a noble gas.", "properties": {"valence offset": {"bar": "missed, with a mean error in a change of 0.92 eV, against a bar of 0.35 and 1.76 for predicting no change", "least_change_taken_as_resolved": "0.95 eV"}, "conduction offset": {"bar": "missed, with a mean error in a change of 0.70 eV, against a bar of 0.35 and 1.42 for predicting no change", "least_change_taken_as_resolved": "0.95 eV"}}}, "known_limit": "Our DFT code often warns that a k-mesh, which is shifted off Γ, lacks the crystal's symmetry. For 107 bulk crystals with that warning, the HSE06 gaps were within 0.1 eV of VASP's. Its effect on the slabs is untested.", "warnings": ["This is the B form of Ta₂O₅, which is made under pressure, and not the form of usual films.", "Nothing tests how far the two crystals would react in time, or whether this interface could be grown. Other faces, endings or oxygen contents can give very different values."], "caution": "Some of these results are doubtful; see the notes after them.", "substrate": {"formula": "PbTe", "space_group": "Fm-3m", "lattice_lengths_A": [6.508, 6.508, 6.508], "face": "(111)", "cells_in_the_ending": 2, "outer_planes_before_relaxing": "Pb, Te₂ at 1.9 Å", "on_the_relaxed_bare_face": "each element's outermost atom lies at a depth of 0.0 Å for Pb and 1.4 Å for Te", "hse06_gap_eV": 0.2, "r2scan_rvv10_gap_without_spin_orbit_coupling_eV": 1.03, "spin_orbit_coupling_included": true, "bare_ionisation_energy_eV": 4.29, "bare_electron_affinity_eV": 4.08}, "film": {"formula": "Ta2O5", "space_group": "C2/c", "lattice_lengths_A": [12.798, 4.838, 5.511], "face": "(100)", "cells_in_the_ending": 1, "outer_planes_before_relaxing": "O₂, Ta₂ at 0.8 Å, O₂ at 1.2 Å, O₂ at 2.5 Å", "on_the_relaxed_bare_face": "each element's outermost atom lies at a depth of 0.0 Å for O and 0.9 Å for Ta", "note": "The lattice lengths are the unstrained crystal's, and the bare levels the strained film's.", "hse06_gap_eV": 4.66, "r2scan_rvv10_gap_without_spin_orbit_coupling_eV": 3.68, "spin_orbit_coupling_included": true, "bare_ionisation_energy_eV": 9.01, "bare_electron_affinity_eV": 4.35}, "fit": "3 cells of Ta₂O₅(100) on 4 of PbTe(111), with [010] along [10-1], in 73.4 Å² and 174 atoms; the film is strained by −3.6% and −4.9% in the plane and +2.8% along its normal", "values": {"valence_offset_eV": -4.19, "conduction_offset_eV": 0.28, "work_of_separation_J_per_m2": 0.36, "shortest_distance_across_A": 2.84, "interface_dipole_eV": 0.54, "alignment": "straddling (type I), with the lower conduction edge in PbTe and the higher valence edge in PbTe"}, "standard_errors": {}, "definitions": {"valence_offset_eV": "The film's valence edge less the substrate's.", "conduction_offset_eV": "The film's conduction edge less the substrate's.", "work_of_separation_J_per_m2": "The energy to part the interface into two relaxed slabs, with the film still strained.", "shortest_distance_across_A": "The shortest distance between an atom of the substrate and one of the film.", "interface_dipole_eV": "How far joining raises the film's levels against the substrate's, from where a common vacuum level puts them."}, "search": ["the learned potential PET-MAD, with D3's dispersion, relaxed 32 placings, and has a work of separation of 0.53 J/m² for this one", "PbTe(111) is made neutral by a partly filled outer plane, and ends, before relaxing and in 2 cells of its face, in Pb, Te₂ at 1.9 Å", "Ta₂O₅ ends, before relaxing and in one cell of its face, in O₂, Ta₂ at 0.8 Å, O₂ at 1.2 Å, O₂ at 2.5 Å"], "other_endings": [], "bonding": "shortest distance across 2.84 Å (O–Pb, the film's atom first); contacts within 1.17 times their covalent radii and 0.7 Å of both atoms' shortest: Ta–Pb 2.7 per nm² at 3.26 Å", "structure": {"cell_A": [[4.602, 0.0, 0.0], [0.0, 15.941, 0.0], [0.0, 0.0, 56.0]], "symbols": "Pb Te Te Pb Pb Te Te Pb Pb Te Te Pb Pb Te Te Pb Pb Te Te Pb Pb Te Te Pb Pb Te Te Pb Pb Te Te Pb Pb Te Te Pb Pb Te Te Pb Pb Te Te Pb Pb Te Te Pb O O Ta Ta O O O O O O Ta Ta O O O O Ta Ta O O O O O O Ta Ta O O O O Ta Ta O O O O O O Ta Ta O O O O Ta Ta O O O O O O Ta Ta O O O O Ta Ta O O O O O O Ta Ta O O O O Ta Ta O O O O O O Ta Ta O O O O Ta Ta O O O O O O Ta Ta O O O O Ta Ta O O O O O O Ta Ta O O O O Ta Ta O O O O O O Ta Ta O O", "substrate_atoms": 48, "positions_from_the_learned_potential_A": [[0.01, 0.08, 7.08], [2.31, 6.65, 8.55], [4.6, 2.64, 8.57], [2.3, 1.4, 10.32], [0.01, 5.35, 10.65], [0.0, 0.0, 12.38], [2.3, 3.99, 12.38], [0.0, 2.66, 14.26], [2.3, 6.64, 14.26], [2.3, 1.33, 16.14], [4.6, 5.31, 16.14], [2.3, 3.99, 18.02], [0.0, 7.97, 18.02], [0.0, 2.66, 19.9], [2.3, 6.64, 19.9], [0.0, 5.31, 21.78], [2.3, 1.33, 21.78], [2.33, 4.02, 23.58], [0.01, 7.96, 23.58], [2.44, 6.61, 25.44], [0.11, 2.56, 25.73], [0.11, 5.32, 27.28], [2.41, 1.32, 27.46], [2.67, 3.92, 28.91], [0.01, 8.05, 7.08], [2.31, 14.62, 8.55], [4.6, 10.61, 8.57], [2.3, 9.37, 10.32], [0.01, 13.32, 10.65], [0.0, 7.97, 12.38], [2.3, 11.96, 12.38], [0.0, 10.63, 14.26], [2.3, 14.61, 14.26], [2.3, 9.3, 16.14], [4.6, 13.28, 16.14], [2.3, 11.96, 18.02], [0.0, 0.0, 18.02], [0.0, 10.63, 19.9], [2.3, 14.61, 19.9], [0.0, 13.28, 21.78], [2.3, 9.3, 21.78], [2.27, 11.99, 23.58], [4.59, 15.93, 23.58], [2.17, 14.57, 25.44], [4.49, 10.53, 25.72], [4.49, 13.29, 27.28], [2.18, 9.3, 27.46], [1.93, 11.89, 28.91], [0.27, 6.23, 48.91], [4.32, 8.89, 48.92], [0.98, 7.76, 48.0], [3.61, 10.41, 48.0], [2.0, 9.41, 47.93], [2.59, 6.75, 47.93], [4.2, 10.23, 46.21], [0.4, 7.58, 46.21], [2.66, 8.29, 44.86], [1.94, 10.94, 44.86], [3.51, 9.89, 44.48], [1.09, 7.23, 44.47], [4.23, 6.27, 43.57], [0.36, 8.92, 43.57], [2.66, 9.91, 42.5], [1.93, 7.25, 42.5], [3.38, 6.3, 41.59], [1.22, 8.96, 41.59], [4.28, 7.86, 41.2], [0.32, 10.52, 41.2], [1.92, 8.65, 39.85], [2.68, 5.99, 39.85], [0.32, 6.78, 38.49], [4.27, 9.43, 38.49], [1.22, 8.34, 38.1], [3.38, 11.0, 38.1], [1.93, 10.05, 37.19], [2.67, 7.39, 37.19], [0.37, 8.36, 36.11], [4.23, 11.01, 36.11], [1.1, 10.07, 35.24], [3.49, 7.42, 35.26], [1.95, 6.34, 34.8], [2.65, 9.01, 34.81], [4.22, 7.08, 33.5], [0.4, 9.74, 33.46], [2.62, 10.54, 31.74], [1.98, 7.88, 31.82], [3.61, 6.89, 31.75], [1.0, 9.51, 31.72], [4.3, 8.41, 30.81], [0.21, 5.72, 30.8], [0.27, 0.92, 48.91], [4.32, 3.58, 48.92], [0.98, 2.45, 48.0], [3.61, 5.1, 48.0], [2.0, 4.09, 47.93], [2.59, 1.44, 47.93], [4.2, 4.92, 46.21], [0.4, 2.27, 46.21], [2.66, 2.97, 44.86], [1.94, 5.63, 44.86], [3.51, 4.58, 44.48], [1.09, 1.92, 44.47], [4.23, 0.95, 43.57], [0.36, 3.61, 43.57], [2.66, 4.59, 42.5], [1.93, 1.94, 42.5], [3.38, 0.99, 41.59], [1.22, 3.64, 41.59], [4.28, 2.55, 41.2], [0.32, 5.21, 41.2], [1.92, 3.33, 39.85], [2.68, 0.68, 39.85], [0.32, 1.46, 38.49], [4.27, 4.12, 38.49], [1.22, 3.03, 38.1], [3.38, 5.68, 38.1], [1.93, 4.74, 37.19], [2.67, 2.08, 37.19], [0.37, 3.04, 36.11], [4.22, 5.7, 36.11], [1.1, 4.76, 35.25], [3.49, 2.1, 35.25], [1.94, 1.03, 34.81], [2.64, 3.69, 34.81], [4.19, 1.77, 33.46], [0.36, 4.4, 33.49], [2.54, 5.26, 31.85], [1.98, 2.57, 31.75], [3.6, 1.54, 31.72], [0.97, 4.22, 31.74], [4.28, 3.1, 30.71], [0.3, 0.44, 30.81], [0.27, 11.55, 48.91], [4.32, 14.2, 48.92], [0.98, 13.07, 48.0], [3.61, 15.73, 48.0], [2.0, 14.72, 47.93], [2.59, 12.06, 47.93], [4.2, 15.55, 46.21], [0.4, 12.89, 46.21], [2.66, 13.6, 44.86], [1.94, 0.32, 44.86], [3.51, 15.21, 44.48], [1.09, 12.55, 44.47], [4.23, 11.58, 43.57], [0.36, 14.24, 43.57], [2.66, 15.22, 42.5], [1.93, 12.56, 42.5], [3.38, 11.62, 41.59], [1.22, 14.27, 41.59], [4.28, 13.18, 41.2], [0.32, 15.84, 41.2], [1.92, 13.96, 39.85], [2.68, 11.31, 39.85], [0.32, 12.09, 38.49], [4.27, 14.75, 38.49], [1.22, 13.66, 38.1], [3.38, 0.37, 38.1], [1.93, 15.37, 37.19], [2.67, 12.71, 37.19], [0.37, 13.67, 36.11], [4.22, 0.39, 36.11], [1.11, 15.39, 35.26], [3.49, 12.73, 35.25], [1.95, 11.66, 34.81], [2.65, 14.31, 34.81], [4.23, 12.37, 33.49], [0.37, 15.05, 33.5], [2.61, 15.85, 31.82], [2.06, 13.22, 31.85], [3.63, 12.19, 31.75], [0.99, 14.86, 31.75], [4.38, 13.69, 30.8], [0.32, 11.07, 30.72]], "relaxed_positions_A": [[0.01, 0.08, 7.08], [2.31, 6.65, 8.55], [4.6, 2.64, 8.57], [2.3, 1.4, 10.32], [0.01, 5.35, 10.65], [0.0, 0.0, 12.38], [2.3, 3.99, 12.38], [0.0, 2.66, 14.26], [2.3, 6.64, 14.26], [2.3, 1.33, 16.14], [4.6, 5.31, 16.14], [2.3, 3.99, 18.02], [0.0, 7.97, 18.02], [0.0, 2.66, 19.9], [2.3, 6.64, 19.9], [0.0, 5.31, 21.78], [2.3, 1.33, 21.78], [2.32, 3.98, 23.65], [-0.0, 7.99, 23.63], [2.35, 6.6, 25.32], [0.06, 2.56, 25.72], [-0.0, 5.37, 27.31], [2.39, 1.31, 27.54], [2.42, 3.97, 28.77], [0.01, 8.05, 7.08], [2.31, 14.62, 8.55], [4.6, 10.61, 8.57], [2.3, 9.37, 10.32], [0.01, 13.32, 10.65], [0.0, 7.97, 12.38], [2.3, 11.96, 12.38], [0.0, 10.63, 14.26], [2.3, 14.61, 14.26], [2.3, 9.3, 16.14], [4.6, 13.28, 16.14], [2.3, 11.96, 18.02], [0.0, 0.0, 18.02], [0.0, 10.63, 19.9], [2.3, 14.61, 19.9], [0.0, 13.28, 21.78], [2.3, 9.3, 21.78], [2.28, 11.95, 23.65], [4.6, 15.96, 23.63], [2.25, 14.57, 25.32], [4.54, 10.53, 25.72], [4.6, 13.34, 27.31], [2.21, 9.28, 27.54], [2.18, 11.94, 28.77], [0.27, 6.24, 48.92], [4.32, 8.9, 48.92], [0.98, 7.77, 48.0], [3.61, 10.43, 48.01], [2.0, 9.42, 47.93], [2.59, 6.76, 47.93], [4.2, 10.25, 46.22], [0.4, 7.59, 46.21], [2.66, 8.3, 44.86], [1.94, 10.95, 44.87], [3.51, 9.9, 44.48], [1.09, 7.25, 44.48], [4.23, 6.28, 43.57], [0.36, 8.94, 43.57], [2.66, 9.92, 42.51], [1.93, 7.26, 42.51], [3.38, 6.31, 41.59], [1.22, 8.97, 41.59], [4.28, 7.88, 41.21], [0.32, 10.54, 41.21], [1.92, 8.66, 39.85], [2.68, 6.0, 39.85], [0.32, 6.79, 38.49], [4.27, 9.44, 38.5], [1.22, 8.35, 38.1], [3.38, 11.01, 38.1], [1.93, 10.06, 37.2], [2.67, 7.41, 37.2], [0.37, 8.36, 36.13], [4.23, 11.01, 36.13], [1.09, 10.05, 35.21], [3.5, 7.39, 35.23], [1.94, 6.34, 34.83], [2.66, 9.01, 34.84], [4.23, 7.07, 33.5], [0.4, 9.72, 33.47], [2.62, 10.53, 31.79], [1.98, 7.88, 31.81], [3.61, 6.88, 31.73], [0.99, 9.52, 31.68], [4.28, 8.43, 30.81], [0.25, 5.76, 30.81], [0.27, 0.93, 48.92], [4.32, 3.59, 48.92], [0.98, 2.46, 48.0], [3.61, 5.11, 48.01], [2.0, 4.11, 47.93], [2.59, 1.45, 47.93], [4.2, 4.93, 46.22], [0.4, 2.28, 46.21], [2.66, 2.99, 44.86], [1.94, 5.64, 44.87], [3.51, 4.59, 44.48], [1.09, 1.93, 44.48], [4.23, 0.96, 43.57], [0.36, 3.62, 43.57], [2.66, 4.61, 42.51], [1.93, 1.95, 42.51], [3.38, 1.0, 41.59], [1.22, 3.66, 41.59], [4.28, 2.56, 41.21], [0.32, 5.22, 41.21], [1.92, 3.35, 39.85], [2.68, 0.69, 39.85], [0.32, 1.48, 38.49], [4.27, 4.13, 38.5], [1.22, 3.04, 38.1], [3.38, 5.7, 38.1], [1.93, 4.75, 37.2], [2.67, 2.09, 37.2], [0.37, 3.04, 36.13], [4.23, 5.7, 36.13], [1.09, 4.74, 35.22], [3.51, 2.08, 35.21], [1.94, 1.04, 34.84], [2.65, 3.69, 34.84], [4.19, 1.75, 33.47], [0.38, 4.39, 33.49], [2.57, 5.26, 31.89], [1.98, 2.56, 31.79], [3.61, 1.54, 31.68], [0.99, 4.21, 31.7], [4.27, 3.12, 30.75], [0.32, 0.46, 30.81], [0.27, 11.56, 48.92], [4.32, 14.21, 48.92], [0.98, 13.09, 48.0], [3.61, 15.74, 48.01], [2.0, 14.73, 47.93], [2.59, 12.08, 47.93], [4.2, 15.56, 46.22], [0.4, 12.9, 46.21], [2.66, 13.61, 44.86], [1.94, 0.33, 44.87], [3.51, 15.22, 44.48], [1.09, 12.56, 44.48], [4.23, 11.59, 43.57], [0.36, 14.25, 43.57], [2.66, 15.23, 42.51], [1.93, 12.57, 42.51], [3.38, 11.63, 41.59], [1.22, 14.28, 41.59], [4.28, 13.19, 41.21], [0.32, 15.85, 41.21], [1.92, 13.97, 39.85], [2.68, 11.32, 39.85], [0.32, 12.1, 38.49], [4.27, 14.76, 38.5], [1.22, 13.67, 38.1], [3.38, 0.38, 38.1], [1.93, 15.38, 37.2], [2.67, 12.72, 37.2], [0.37, 13.67, 36.13], [4.22, 0.39, 36.13], [1.1, 15.37, 35.23], [3.51, 12.71, 35.22], [1.94, 11.66, 34.84], [2.65, 14.31, 34.83], [4.22, 12.36, 33.49], [0.37, 15.04, 33.5], [2.61, 15.85, 31.81], [2.03, 13.23, 31.89], [3.6, 12.18, 31.7], [0.99, 14.85, 31.73], [4.34, 13.73, 30.81], [0.32, 11.09, 30.75]], "largest_force_eV_per_A": 0.023}, "notes_on_the_results": {"warnings": ["PbTe's bare levels, and so the dipole, are those of its partly filled plane, and may be far from a real surface's. So may the line-up, where the crystals hardly bond.", "Spin–orbit coupling may close or invert PbTe's gap, so its edges may be out by a few tenths of an eV.", "The slab of Ta₂O₅ carries a field, by which its levels are put 0.13 eV lower at the interface than in its middle. The values are less sure for that.", "In the slab of Ta₂O₅, the elements' potentials have shifted from the bulk's by amounts that differ by 0.27 eV, and their mean places its edges.", "The comparison with measurements had no search of the whole zone, and took every spin–orbit shift from r²SCAN, so it doesn't test how the edges of PbTe are found here."]}, "run_times": ["structure search with the learned potential PET-MAD and D3 (174 atoms): 399 s on 16 vCPUs (AMD EPYC).", "r²SCAN+rVV10 potentials and edges of a bulk crystal in our DFT code, 2 runs (2 to 14 atoms): 8 to 9 s each on 16 vCPUs (Intel Xeon).", "HSE06 band edges of a bulk crystal in our DFT code, 2 runs (2 to 14 atoms): 7 to 10 s each on 16 vCPUs (AMD EPYC).", "r²SCAN+rVV10 relaxation of a slab in our DFT code, 3 runs (48 to 174 atoms): 130 to 636 s each on 16 vCPUs (AMD EPYC).", "r²SCAN+rVV10 single point of a slab in our DFT code, 3 runs (48 to 174 atoms): 39 to 362 s each on 16 vCPUs (AMD EPYC, Intel Xeon).", "HSE06 band edges of PbTe, at listed points and over the zone, in our DFT code (2 atoms): 8 s on 16 vCPUs (AMD EPYC).", "HSE06 band edges of PbTe over the zone, without and with spin–orbit coupling, each started from r²SCAN, in our DFT code (2 atoms): 23 s on 16 vCPUs (Intel Xeon).", "HSE06 band edges of Ta₂O₅, at listed points and over the zone, in our DFT code (14 atoms): 20 s on 16 vCPUs (AMD EPYC)."]}